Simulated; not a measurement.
{"film": "amorphous In–Zn oxide (In:Zn = 1:2)", "defect": "one F in place of an O", "series": "F atoms in place of O in amorphous In–Zn oxide (In:Zn = 1:2), from site to site", "method": "Plane-wave PAW DFT in our DFT code, at the one k-point (¼, ¼, ¼) and at the film's own fixed lattice. r²SCAN found the structures, with the middle of a smooth cutoff at 330 eV in the searches and then at 540 eV. HSE06, DD-PBE0 and HISS are single points at those structures, at 510 eV. DD-PBE0 has 1/ε∞ = 0.249 of exact exchange, by the film's calculated ε∞, and HISS is a double range-separated hybrid. An even number of electrons was relaxed without spin, and then tested for a lower magnetic state in r²SCAN, but not in the hybrids. \"HSE06, relaxed\" is no single point, but has each structure converged again in HSE06. At each charge DFT relaxed starting structures about the site. Where a first round of those gave a form of the wanted sort, with an even number of electrons, a learned potential proposed more. The lowest form of that sort was taken, which needn't be the lowest in the cell. Where hops were searched, it then settled, step by step, into any lower minimum that it reaches with its charge kept, either over less than 0.2 eV or, if that minimum is no hop away, by a way no higher than its lowest hop. The film wasn't annealed about it. At +1 it's the ion F⁻ at the chosen O's site, or within 2.5 Å of it. At −1, r²SCAN searched for a form that traps two further electrons on metals, of which one lies within 4.2 Å of that site or of the ion. Where there is none, or the level (+1/−1) lies over the conduction edge, it's a shallow donor as far as this search shows, and any such trap is at most metastable. Its starts had the ion at or beside its site, so that form and level are for an ion that has had no time to diffuse away. Parting into a neutral vacancy and a distant ion is often lower, and is estimated apart, where both were calculated. That adds the vacancy's formation energy to that of the added ion that is its cell's lowest in r²SCAN, with no interaction or barrier. Charge 0 wasn't searched, since all three traps of one electron that we tested gave it to the band in a larger cell. A hop moves the defect by over 1.5 Å, or changes which anions are bonded to each other. It keeps its charge all the way, and in r²SCAN has a barrier back of at least 0.15 eV. Ways on which the charge leaves for a band weren't aimed at, and don't count. A move of under 2.5 Å counts only if the ion both loses a metal and gains one. Changing places with an O was hardly searched. A hop may only cross the void that it's in, and leaving that can take several times as much, so the lowest doesn't show how mobile it is. Its hops were aimed at places between the film's atoms. Most leave its own site vacant, though an O may move in. Those by way of a second vacancy, which may be far lower, weren't searched. A hop's barrier is r²SCAN's highest saddle over the start, with no zero-point energy or correction for images. Where it has several, those within 0.1 eV of that one were tested too, and some lower ones, as where its prefactor is large. Its rate adds the waiting time over any of them that lengthens the wait by a quarter or more in some method. An untested one may still be the slowest. A rate is along that one way, and counts no time in any minimum but the start. A hop's end may fall further. A single hop may be undone, so these aren't the activation energies of diffusion. Climbing-image nudged elastic bands (NEBs) ran towards the likeliest neighbouring minima. A saddle was sought at each hump, and any that converged was relaxed down both sides, until saddles, or NEBs with no hump, joined the two ends, or a few rounds had run. The lowest hops found are given, with each sort of end in turn. Rates are from harmonic transition-state theory with quantum modes and no thermal expansion, times Skodje and Truhlar's tunnelling factor for a parabolic barrier. A prefactor is one saddle's rate divided by exp(−barrier/kT), so it includes the zero-point energy, which the barrier leaves out. Every method's rate has r²SCAN's prefactor, in which any other mode within 15 cm⁻¹ of zero counts as 15. The modes are the whole cell's, at the lower cutoff. Structures and charges are r²SCAN's. A way that was still unjoined after a few rounds of NEBs was dropped, unless those put it under every joined hop, in which case more were run. In, Ga and Zn count as bonded to O, F or N within 2.65, 2.35 and 2.5 Å, and to Cl within 0.35 more. Two anions are bonded within 2.1 Å, or 2.3 with Cl. A metal's count of O leaves out an added O₂. Its bond to O is broken or made if it passes that length by 0.15 Å on both sides.", "film's_making": "The film is modelled by 7 cubic, periodic and stoichiometric cells of 156 atoms, with no surface and no hydrogen of their own. A learned potential cooled each from a melt, at 10 K/ps from 1,900 to 700 K, at no pressure. 1 more of this film's cells was dropped for beginning to crystallise. r²SCAN relaxed the cells to zero pressure, though a cube keeps a shear stress of about 1 GPa, and aged them: it put a vacancy (neutral, and +2) or a proton at each O, or a hydride beside each metal atom, relaxed, undid that and relaxed again, and kept any form that was over 0.04 eV lower with no O–O or metal–metal bond. A wider search can still find lower ones. A sputtered or ALD film isn't made so, and its structure may differ.", "known_errors": "At 14 sites of seven such defects in two compositions, r²SCAN's search was repeated with about twice the starts and paths. Two, of F and Cl in an O's place, found lower starts and hadn't ended. Of the others' 14 lowest barriers, eight stayed within 0.05 eV, and six fell, by 3 to 23%, so a lower hop is often missed. Converged again in cells four times as large, in r²SCAN at the lower cutoff, 13 barriers moved by 0.06 eV (root mean square; 4% of their mean), and one of them by about 20%. Another, which moves 26 atoms, didn't converge there. At the same structures, 94 r²SCAN barriers, none of them O₂'s, differed in VASP by 0.05 eV (root mean square; 4% of their mean), and the oxide ion's by 9%. Against the RPA at the same structures, 131 barriers of F, Cl, N₂ and the oxide ion differed by 8% in r²SCAN, 4% in HSE06, 5% in DD-PBE0 and 14% in HISS (root mean squares, over their mean of 1.3 eV). These defects' prefactors weren't tested, and nor was the harmonic approximation.", "lab_check": "We know of no measured barrier or rate that is surely this defect's, so these values are unchecked.", "cell": {"atoms": "In24 Zn48 O84", "side_Å": 12.48, "film's_density_g/cm³": 6.17}, "site": "cell 4, site 102 (Zn5), an O that was chosen at random, apart from its cell's others", "charges": [{"charge": "+1", "start": {"it_is": "a fluoride ion", "its_anions": [{"atom": "F", "its_metals_(and_how_many_O_each_has)": "Zn at 2.05 Å (3 O), Zn at 2.09 Å (3 O), Zn at 2.16 Å (3 O), Zn at 2.34 Å (4 O)", "Bader_charge_e": -0.81}]}, "search": "36 relaxations at neighbouring places, 45 NEBs and 45 saddles, some of which may be the same", "hops": [{"hop": "F moves to another place", "its_move_Å": 2.73, "its_metals": {"kept": "Zn", "lost": "Zn3", "gained": "InZn"}, "from_its_site_at_the_start_and_the_end_Å": [0.5, 2.7], "an_O_ends_within_1_Å_of_where_it_was": false, "saddles_on_the_way": 3, "film's_change": {"furthest_move": "F by 2.73 Å", "move_over_0.5_Å": "1 F, 10 O, 9 Zn and 3 In", "bonds_broken": "2 In–O and 8 Zn–O", "bonds_made": "6 In–O and 10 Zn–O"}, "saddle": {"its_unstable_mode_moves_most": "F", "its_anions": [{"atom": "F", "its_metals_(and_how_many_O_each_has)": "Zn at 1.94 Å (3 O), Zn at 2.25 Å (4 O), Zn at 2.44 Å (4 O)", "Bader_charge_e": -0.81}], "atoms_within_3.5_Å_of_the_moving_F_xyz": "F 0.00 0.00 0.00; Zn 0.89 -1.69 -0.29; Zn -1.19 0.58 -1.82; Zn 0.44 2.31 0.68; O -1.10 2.15 -0.59; Zn -1.31 -1.45 1.59; O 0.56 -1.94 1.64; O 0.19 -0.26 -2.86; O -2.07 0.16 2.12; O -2.86 -0.21 -0.94; O 2.49 0.29 1.77; In -2.79 1.40 0.54; O 2.70 -1.40 -0.95; O 0.03 -3.03 -1.40; O 2.20 2.50 -0.27; In 1.15 -0.40 3.15; O 0.49 2.11 2.61; In 3.43 0.41 -0.05", "imaginary_wavenumber_cm⁻¹": 90}, "end": {"it_is": "a fluoride ion", "its_anions": [{"atom": "F", "its_metals_(and_how_many_O_each_has)": "Zn at 1.97 Å (3 O), Zn at 2.20 Å (4 O), In at 2.28 Å (5 O)", "Bader_charge_e": -0.8}]}, "end_over_the_start_eV": {"r²SCAN": 0.91, "HSE06": 0.83, "DD-PBE0": 0.83, "HISS": 0.79, "HSE06, relaxed": 0.83}, "barrier_eV": {"r²SCAN": 1.1, "HSE06": 1.03, "DD-PBE0": 1.04, "HISS": 1.06, "HSE06, relaxed": 1.04}, "barrier's_range_across_methods": {"eV": 0.07, "percent_of_their_mean": 7}, "zero-point_change_eV": 0.01, "rates": {"100 °C": {"prefactor_THz": 0.32, "log10_of_the_rate_per_second": {"r²SCAN": -3.4, "HSE06": -2.5, "DD-PBE0": -2.5, "HISS": -2.8, "HSE06, relaxed": -2.5}, "range_in_decades": 0.9}, "250 °C": {"prefactor_THz": 0.33, "log10_of_the_rate_per_second": {"r²SCAN": 0.9, "HSE06": 1.6, "DD-PBE0": 1.5, "HISS": 1.3, "HSE06, relaxed": 1.5}, "range_in_decades": 0.7}, "400 °C": {"prefactor_THz": 0.34, "log10_of_the_rate_per_second": {"r²SCAN": 3.3, "HSE06": 3.8, "DD-PBE0": 3.7, "HISS": 3.6, "HSE06, relaxed": 3.8}, "range_in_decades": 0.5}}, "notes": ["Much of the cell rearranges on the way, so its barrier and prefactor may depend strongly on the cell's size."]}], "barriers_of_the_other_hops_that_were_found,_in_r²SCAN_at_the_lower_cutoff_eV": [1.18, 1.4, 1.57, 1.67, 2.95], "notes": ["While its hops were searched, it settled 0.10 eV under the first search's lowest form, in r²SCAN, and they start from there.", "r²SCAN's search also met a minimum 0.63 eV under the start, with the defect 3.6 Å away and 6 of the atoms moved by over 0.5 Å."]}], "note_on_the_runs": "A run of rough relaxations has up to four, with the time of all and the steps of the longest.", "run_times": ["rough r²SCAN relaxations of a search, in our DFT code, 10 runs (156 atoms): 242 to 808 s each on 4 vCPUs (AMD EPYC, AMD EPYC 9755, Intel Xeon).", "rough r²SCAN bands, with their saddles and descents, in our DFT code, 45 runs (156 atoms): 164 to 3,985 s each on 4 vCPUs (AMD EPYC, AMD EPYC 9755, Intel Xeon).", "r²SCAN saddle search and single point, in our DFT code (156 atoms): 216 s on 8 vCPUs (AMD EPYC).", "single points in HSE06, DD-PBE0, HISS, with the search for lower states, in our DFT code, 2 runs (156 atoms): 37 to 56 s each on one H100.", "HSE06 saddle search and single point, in our DFT code (156 atoms): 35 s on one H100.", "r²SCAN relaxation and single point, in our DFT code (156 atoms): 234 s on 8 vCPUs (Intel Xeon).", "HSE06 relaxation and single point, in our DFT code (156 atoms): 22 s on one H100.", "the whole cell's rough r²SCAN force constants, by finite differences, in our DFT code, 2 runs (156 atoms): 158 to 170 s each on one H100."]}